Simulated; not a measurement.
{"series": "On bare MgO(100), MCl₄ converts the oxide: one Mg atom leaves with Cl ligands, and the rest of the reagent stays", "what_changes": "the central atom M", "about": "These values are gathered from the members' own records, and the series may have further members that aren't given here. A pair of members is compared in the methods that have both. The methods disagree on it if two put it in opposite orders, each by more than any stated margin, and it's otherwise too close to tell if one is within that margin. Signs are counted likewise. A percentage is null where the mean size is within the margin. Agreement between methods doesn't show that they're right.", "quantities": [{"quantity": "the energy of the conversion, in eV", "methods_and_checks": ["A model of a step in thermal atomic layer etching. Materials and reagents are varied systematically, so this pair needn't be a known or workable etch. Each value is the energy of its equation's right side less the left, so a large positive one is a very unfavourable step. What isn't in square brackets is a gas. Each gas is the one written molecule, though some would condense or form dimers, as those of Al and Ga do strongly. A conversion counts from the free reagent and the bare surface, so it includes the binding of all that stays. The merely adsorbed reagent may lie far lower, so a negative value doesn't show that the oxide is etched. Plane-wave PAW DFT, with no zero-point terms. Learned potentials proposed the structures, r²SCAN+rVV10 converged them, and any other method is a single point on those. RPBE has no dispersion term, so can put a state that dispersion binds, as it does a large adsorbed molecule, far too high. This sort of step hasn't been checked against measurements on surfaces. With two or more ligands on the atom, one search alone can miss a far lower form. "], "members": [{"member": "Ge", "note": "[surface] + GeCl₄ → [converted surface, 2 Cl] + MgCl₂.", "r²SCAN+rVV10": 0.49, "HSE06-D3(BJ)": 0.41, "rev-vdW-DF2": 0.6, "RPBE": 0.86, "ωB97M-V": 0.44}, {"member": "Hf", "note": "[surface] + HfCl₄ → [converted surface, 2 Cl] + MgCl₂.", "r²SCAN+rVV10": -1.12, "HSE06-D3(BJ)": -1.35, "rev-vdW-DF2": -0.91, "RPBE": -0.3, "ωB97M-V": -1.36}, {"member": "Si", "note": "[surface] + SiCl₄ → [converted surface, 2 Cl] + MgCl₂.", "r²SCAN+rVV10": -0.3, "HSE06-D3(BJ)": -0.49, "rev-vdW-DF2": -0.25, "RPBE": -0.05, "ωB97M-V": -0.52}, {"member": "Sn", "note": "[surface] + SnCl₄ → [converted surface, 2 Cl] + MgCl₂.", "r²SCAN+rVV10": 0.03, "HSE06-D3(BJ)": -0.06, "rev-vdW-DF2": 0.32, "RPBE": 0.7, "ωB97M-V": 0.04}, {"member": "Ti", "note": "[surface] + TiCl₄ → [converted surface, 2 Cl] + MgCl₂.", "r²SCAN+rVV10": -0.56, "HSE06-D3(BJ)": -0.88, "rev-vdW-DF2": -0.4, "RPBE": -0.08, "ωB97M-V": -0.77}, {"member": "Zr", "note": "[surface] + ZrCl₄ → [converted surface, 2 Cl] + MgCl₂.", "r²SCAN+rVV10": -1.1, "HSE06-D3(BJ)": -1.39, "rev-vdW-DF2": -0.92, "RPBE": -0.3, "ωB97M-V": -1.36}], "agreement": {"margin": 0.03, "all methods but RPBE": {"on_each_member's_sign": {"agree": 5, "disagree": 1}, "on_each_pair's_order": {"agree": 14, "disagree": 0, "too_close_to_tell": 1}}, "all methods": {"on_each_member's_sign": {"agree": 5, "disagree": 1}, "on_each_pair's_order": {"agree": 13, "disagree": 0, "too_close_to_tell": 2}}, "HSE06-D3(BJ) against r²SCAN+rVV10": {"on_each_member's_sign": {"agree": 5, "disagree": 0, "too_close_to_tell": 1}, "on_each_pair's_order": {"agree": 14, "disagree": 0, "too_close_to_tell": 1}, "mean_difference": -0.2, "mean_absolute_difference_as_percent_of_the_mean_size": 33.3, "mean_absolute_difference_in_changes_between_members_as_percent_of_their_mean_size": 15.7}, "rev-vdW-DF2 against r²SCAN+rVV10": {"on_each_member's_sign": {"agree": 5, "disagree": 0, "too_close_to_tell": 1}, "on_each_pair's_order": {"agree": 14, "disagree": 0, "too_close_to_tell": 1}, "mean_difference": 0.167, "mean_absolute_difference_as_percent_of_the_mean_size": 27.8, "mean_absolute_difference_in_changes_between_members_as_percent_of_their_mean_size": 13.0}, "ωB97M-V against r²SCAN+rVV10": {"on_each_member's_sign": {"agree": 5, "disagree": 0, "too_close_to_tell": 1}, "on_each_pair's_order": {"agree": 14, "disagree": 0, "too_close_to_tell": 1}, "mean_difference": -0.162, "mean_absolute_difference_as_percent_of_the_mean_size": 27.5, "mean_absolute_difference_in_changes_between_members_as_percent_of_their_mean_size": 16.5}, "RPBE against r²SCAN+rVV10": {"on_each_member's_sign": {"agree": 5, "disagree": 0, "too_close_to_tell": 1}, "on_each_pair's_order": {"agree": 13, "disagree": 0, "too_close_to_tell": 2}, "mean_difference": 0.565, "mean_absolute_difference_as_percent_of_the_mean_size": 94.2, "mean_absolute_difference_in_changes_between_members_as_percent_of_their_mean_size": 37.0}}}]}